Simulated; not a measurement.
{"formula": "Sb8S9", "space_group": "R-3m", "property": "lattice thermal conductivity", "of": {"temperature_K": 300}, "method": {"name": "harmonic phonons by finite displacements in r²SCAN+rVV10", "program": "Our DFT code for the forces and phonopy 4.13 for the interpolation, with our own scripts for the force constants and sums", "known_error": "In our tests of r²SCAN, 11 of 136 crystals with a measured structure had an imaginary mode, and in 7 crystals whose lowest mode was at 20i to 73i cm⁻¹, VASP's lay within 9 cm⁻¹ of it."}, "notes": ["The electrons are smeared by 0.15 eV, which weakens any anomaly that comes from the Fermi surface.", "In a metal an imaginary mode can depend on the functional: in our test on a compound without moments, one of about 70i cm⁻¹ in r²SCAN was a real 75 in PBEsol.", "The k-points can move a metal's low modes far: in our tests a denser mesh raised one by half in one metal, and made a large imaginary one real in another.", "Wavevectors q are in the reciprocal axes of the conventional cell.", "The values leave out spin–orbit coupling."], "caution": "Some of these results are doubtful; see the notes after them.", "values": {"conductivity_W_per_m_K": null}, "structure": {"cell": {"a": 3.933, "c": 96.807}, "sites": [["Sb", "6c", 0, 0, 0.1132], ["Sb", "6c", 0, 0, 0.1754], ["Sb", "6c", 0, 0, 0.3518], ["Sb", "6c", 0, 0, 0.4096], ["S", "3a", 0, 0, 0], ["S", "6c", 0, 0, 0.0619], ["S", "6c", 0, 0, 0.2384], ["S", "6c", 0, 0, 0.3003], ["S", "6c", 0, 0, 0.4612]], "relaxed_in": "r²SCAN+rVV10", "starting_structure": "a guess, made by putting other elements into another crystal's structure, and relaxing or resizing it with learned potentials"}, "ground_state": {"method": "r²SCAN+rVV10", "program": "our DFT code", "energy_above_hull_meV_per_atom": 79, "magnetic_order": "none"}, "notes_on_the_results": {"notes": ["No conductivity was calculated, since the Boltzmann equation needs every phonon to be real.", "The imaginary modes weren't calculated again with more k-points, although too few can make one where the bands are steep.", "There are imaginary modes at 2 of the 4 wavevectors that were calculated. The lowest calculated mode is 73i cm⁻¹ at q = (0, 1/2, 1). It has 54% of its kinetic energy on Sb and 46% on S. S moves furthest. So the crystal, as calculated, would distort at 0 K, unless zero-point motion prevents it. Heat can make such a structure stable, which harmonic phonons can't show.", "The remaining notes are on the crystal's structure and ground state.", "The crystal's relaxation moved far from the starting structure.", "Another structure of this formula, one built by analogy with a form of As₈S₉, in space group P2/c, made of separate Sb₄S₄ and Sb₄S₅ groups, lies 40 meV per atom below the crystal.", "The ground state's bands, in r²SCAN+rVV10, touch or overlap only slightly, and that functional can close a real gap."]}, "run_times": {"this_property": ["Our DFT code, r²SCAN+rVV10 single point, 64 runs: from 9 s (17 atoms, 200 k-points) to 79 s (34 atoms, 100 k-points) on 16 vCPUs (AMD EPYC), summing to 60 min.", "phonopy, phonon spectrum and thermal properties from given force constants (17 atoms): 2 s on 4 vCPUs (Intel Xeon).", "phonopy, phonon density of states from given force constants (17 atoms): 2 s on 4 vCPUs (Intel Xeon).", "Together these used 16 vCPU-hours."]}}